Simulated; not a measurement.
{"reaction": "RuO4 + H2S → RuO3(OH)(SH)", "what": "Addition in the gas: the H–SH bond of H2S adds across Ru=O, with SH going to Ru.", "about": "One reaction of two uncharged molecules in the gas. The first is a precursor for atomic layer or chemical vapour deposition, a fragment of one or the product of its earlier exchanges, and the other a co-reactant, etchant, by-product or radical that it may meet. Such reactions run where doses overlap, and are only analogues of those on a surface. The reaction was listed by rule, so the same pair may react faster in another way, and its molecules may never have been made. Each is taken as a monomer, though some, such as BH3 and many of Al's, dimerise. Formulas show which atoms are joined, and no multiple bonds.", "method": {"program": "PySCF 2.15.1, in Gaussian basis sets with density fitting. Elements beyond Kr have scalar-relativistic core potentials, and lighter ones no relativity.", "search": "The learned potential OrbMol-v2 searched each molecule's shapes, conformers and spins. It sought the path from random guesses with the bonds half made, and by drawing the free molecules together, and followed each saddle down on both sides. Isomers of one complex are taken to interconvert freely.", "structures": "The lowest few forms of each molecule and the lowest path's saddles were relaxed in ωB97X-D3(BJ), in def2-TZVP with def2-SVP on C and H. So were that path's intermediates, and the reactants' complex and the deepest one where the potential binds them by over 34 kJ/mol, in one whole spin. That functional also gave the harmonic vibrations (by finite differences), the dipoles, the Mayer bond orders and the Hirshfeld charges, whose free atoms are spherical, spin-restricted Hartree–Fock ones.", "energies": "Single points on those structures in def2-TZVPD, with no counterpoise correction. ωB97M-V is the main method, and each molecule has the spin that is lowest in it. Open shells are unrestricted, and so is a singlet saddle, pair's complex or molecule with a partly filled d shell, where ωB97X-D3(BJ) finds that lower. Those states were tested for stability only in that functional, from which the others start. The d⁰ molecules of Cr, Ru and Os were tested too, unless a doubt says otherwise, but are taken as open shells only where all four functionals prefer that by 8 kJ/mol or more, since exact exchange favours it. Other singlet molecules are restricted and untested. r²SCAN has no exact exchange, and usually puts barriers too low. Spin–orbit coupling is left out, but for the levels of free O, OH and halogen atoms, which are from separate first-order PBE0 runs in our DFT code.", "CCSD(T)": "On restricted Hartree–Fock orbitals with a frozen core, in def2-TZVPP, plus MP2's change on going to def2-QZVPP. It isn't extrapolated to a complete basis. Transition metals' outer s and p shells, and the d shells of Ga to Br and In to I, are correlated in these valence bases with no counterpoise correction, which overbinds their saddles and complexes (by up to 26 kJ/mol, or 39%, in a few tests in MP2).", "thermal_terms": "Ideal gases at 1 bar, of rigid rotors with unscaled harmonic vibrations, each in one conformer. The entropy of modes under about 100 cm⁻¹ is damped by Grimme's formula. All the methods share these terms."}, "known_errors": ["Against measurements on small molecules, ωB97M-V missed three of our five marks. Its reaction enthalpies are off by 7 kJ/mol on average (8%) in 27 cases with no transition metal, which passed, and by 20 (24%) in 14 with one, which missed. Its 16 rates of abstraction are off threefold on average, which passed. Its 12 other rates are off twentyfold, and their changes between like cases by 106%, which missed. The worst are its only two of transition metals: Ti(NMe2)4 with NH3 is ten million times too slow, for no known reason, and Fe(CO)4 with H2, which changes spin, 20,000 times too fast. Its 20 activation energies are off by 7 kJ/mol (42%), which missed. In that order CCSD(T), which lacks that Ti case, is off by 6%, 16%, elevenfold, eightfold and 21%. Four more cases have no calculated rate. Nearly all the rates are of silanes and germanes, and none is of Mo, W, Ru, Rh or Ir, nor of an exchange between centres, a silylation, an addition to an oxo or a transfer of O.", "In 47 random cases with a rate, most of them small, a separate search from other random starts gave one over ten times higher in 1 (2%), by 300,000 times, and over ten times lower in 2.", "DFT refines only the potential's lowest saddle for a stage, unless that fails. "], "molecules": {"RuO4": {"spin": "singlet", "charges_e": ["Ru +1.07"], "dipole_D": 0.0, "symmetry_number": 12}, "H2S": {"spin": "singlet", "reacting_bonds": ["H–S 1.34 Å, order 0.99"], "dipole_D": 1.16, "symmetry_number": 2}, "RuO3(OH)(SH)": {"spin": "singlet", "reacting_bonds": ["Ru–S 2.28 Å, order 1.08", "H–O 0.97 Å, order 0.95"], "charges_e": ["Ru +0.94"], "dipole_D": 2.17, "symmetry_number": 1}}, "the_parted_bond_in_the_product": "H–S 2.64 Å, order 0.00", "reaction_enthalpy_at_298_K_kJ_mol": {"ωB97M-V": 56.7, "PW6B95-D3(BJ)": 48.1, "PBE0-D3(BJ)": 47.7, "r²SCAN-D4": 48.4, "CCSD(T)": 51.2, "range": "9.0 kJ/mol, 18% of their mean size", "signs": "agree"}, "of_which_zero_point_kJ_mol": 14.8, "reaction_entropy_at_298_K_J_mol_K": -130.9, "ωB97M-V_reaction_free_energy_at_1_bar_kJ_mol": {"100 °C": 105.6, "200 °C": 118.5, "300 °C": 131.1, "400 °C": 143.5}, "paths": [{"whole_spin": "singlet", "tries": 192, "path": "The lowest found, which DFT didn't confirm whole, so it has no rate. A lower one may exist.", "stages": [{"no_saddle_in_DFT": "The potential has one between the reactants' complex and the product. DFT converged one from it, but its descents didn't reach those minima.", "electronic_energy_of_the_potentials_saddle_over_the_free_reactants_kJ_mol": {"ωB97M-V": 103.6, "PW6B95-D3(BJ)": 100.1, "PBE0-D3(BJ)": 93.0, "r²SCAN-D4": 90.6, "range": "13.0 kJ/mol, 13% of their mean size", "signs": "agree"}}]}], "doubts": ["Some of these results are doubtful; see the notes after them."], "notes_on_the_results": {"doubts": ["In ωB97X-D3(BJ) RuO3(OH)(SH) has a singlet form at least 210 kJ/mol lower, in which a new O–S bond has formed, so it may not last.", "RuO3(OH)(SH) also has an open-shell singlet, whose energy over the closed shell in kJ/mol is -26 in ωB97M-V, -11 in PW6B95-D3(BJ), -11 in PBE0-D3(BJ), +16 in r²SCAN-D4. Exact exchange favours such states, and the functionals don't all clearly prefer it, so every method's values are for the closed shell.", "On the potential the singlet saddle's descent towards the reactants stops in a strained form, about 29 kJ/mol over them. The way between the two wasn't sought, so the barrier may be higher."]}, "run_times": ["search over shapes, conformers and spins, with the learned potential OrbMol-v2, 3 runs (3 to 8 atoms): 6 to 44 s each on 4 vCPUs (AMD EPYC, Intel Xeon).", "ωB97X-D3(BJ) relaxations and vibrations, and single points in four functionals, in PySCF, 5 runs (5 to 8 atoms): 175 to 5,938 s each on 8 vCPUs (AMD EPYC).", "ωB97X-D3(BJ) relaxations and vibrations, and single points in four functionals, in PySCF (3 atoms): 7 s on 4 vCPUs (Intel Xeon).", "search for a reaction's path, with the learned potential OrbMol-v2, 2 runs (8 atoms): 166 to 261 s each on 16 vCPUs (AMD EPYC).", "ωB97X-D3(BJ) saddle search and vibrations, and single points in four functionals, in PySCF (8 atoms): 5,647 s on 8 vCPUs (AMD EPYC).", "CCSD(T) in a triple-zeta basis, and MP2 in that and a quadruple-zeta one, in PySCF (5 atoms): 329 s on 8 vCPUs (AMD EPYC).", "CCSD(T) in a triple-zeta basis, and MP2 in that and a quadruple-zeta one, in PySCF (3 atoms): 4 s on 4 vCPUs (AMD EPYC).", "CCSD(T) in a triple-zeta basis, and MP2 in that and a quadruple-zeta one, in PySCF (8 atoms): 1,213 s on 16 vCPUs (AMD EPYC)."]}